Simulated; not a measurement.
{"property": "nucleation of a metal on a surface: a small cluster, flat against heaped", "metal": "In", "atoms": 6, "substrate": "Si(100)-(2×1), with one H on each dimer atom", "series": ["In clusters on Si(100)-(2×1), with one H on each dimer atom, by the number of atoms", "Clusters of 6 atoms on Si(100)-(2×1), with one H on each dimer atom, by the metal", "Clusters of 6 In atoms, by the substrate"], "slab": "The slab was cut from the bulk crystal, with 7 atomic layers and an H-capped back. The lowest 2 layers and their H are held. Its cell has 80 atoms. This is the flat monohydride, whereas a wafer that was last cleaned in HF is rougher and richer in H.", "method": "Plane-wave PAW DFT, with a dipole correction, a 2×2 k-mesh shifted off Γ and 0.03 eV of Gaussian smearing, from which the energies are extrapolated to none. r²SCAN+rVV10 (cutoff 510 eV) chose the structures. PBEsol (510 eV) and rev-vdW-DF2 (510 eV) relaxed those again wherever they give a value, with no wider search. All are on r²SCAN+rVV10's lattice. HSE06+D3(BJ) (510 eV) gives single points on r²SCAN+rVV10's structures. In the DFT code each final energy had a search for lower electronic states with collinear spins, which doesn't try every magnetic order. There is no spin–orbit, zero-point or thermal term, and no vibrations were calculated. The free atom is in each method's lowest state, which needn't be the real atom's.", "search": "The learned potentials PET-MAD-S v1.6.0 and PET-OMat-S v1.0.0 (with D3) and a third one relaxed 490 random, grown and altered starts, and any that split or came within 4.3 Å of its periodic image was dropped. r²SCAN+rVV10 at 450 eV on a 1×1 k-mesh shifted off Γ began to relax 22 of their low structures, and went on with 9, of which 5 had the full settings. A potential also chose some of the relaxations' steps, but every structure here ends on DFT's own forces (at most 0.06 eV/Å, or 0.08 in the other relaxed methods).", "definitions": "A cluster is heaped if an atom sits on top of others, or stands over 1.2 Å above one and clearly further from the slab, so an upright one counts. Any other is called flat, and can be tilted, puckered or even three-dimensional. Either may be a saddle. One under which a bond of the slab has parted counts apart, as reacted. Reactions, alloying and defects weren't searched for. But for their difference, the energies are of the lower of flat and heaped, and a positive binding is a gain.", "known_errors": "This method missed our own marks against measurements. In r²SCAN+rVV10, dimers' binding on metals had a median error of 47% (0.09 eV; always guessing the measured median gives 34%), too strong in 6 of 14, with the right sign in 10 of 11 changes over 0.1 eV. Lone atoms' binding, nearly all on metals, had a median error of 26% (0.53 eV; always guessing the measured median gives 15%), too strong in 21 of 26, with the right sign in 48 of 62 changes over 0.1 eV. Whether the flat cluster of six is the lower gave the observed wetting in 50 of 59 pairs, and wrongly said 'wets' in 9 and 'does not wet' in 0, while guessing that metals alone are wetted gets 50. No nitride, silica or passivated face was among these. A search of twice the effort from another seed, on 25 random pairs of this sort, ended over 0.1 eV lower for 8 of 129 structures and as much higher for 1 (by at most 1.2 eV, or 11% of that one's binding against free atoms). It found 6 forms that the first hadn't, and missed 3. With a denser mesh (and a metal one layer thicker) or a wider sheet, the binding per atom of 12 clusters of four against free atoms moved by at most 0.09 eV (2%). Heaped less flat moved by at most 0.11 eV (10% of its mean size), but for one case whose new search missed the lowest heap, by 2.0 eV.", "doubts": ["Some of these results are doubtful; see the notes after them."], "note": "Its flat form's atoms differ in height by 1.4 Å, so that form isn't a level layer.", "energies_eV": {"heaped less flat, for the whole cluster (positive if flat is lower)": {"r²SCAN+rVV10": -0.88, "rev-vdW-DF2": -0.81, "HSE06+D3(BJ)": -0.74}, "binding per atom, against lone adatoms": {"r²SCAN+rVV10": 0.7, "PBEsol": 0.47, "rev-vdW-DF2": 0.6, "HSE06+D3(BJ)": 0.49}, "binding of the last atom, against a lone adatom": {"r²SCAN+rVV10": 1.51, "PBEsol": 1.16, "rev-vdW-DF2": 1.41}, "binding per atom, against free atoms": {"r²SCAN+rVV10": 1.8, "PBEsol": 1.92, "rev-vdW-DF2": 1.7, "HSE06+D3(BJ)": 1.83}, "binding against two clusters, of 4 and 2 atoms": {"r²SCAN+rVV10": 1.66, "PBEsol": 1.44, "rev-vdW-DF2": 1.5, "HSE06+D3(BJ)": 1.34}, "binding against two clusters, of 3 and 3 atoms": {"r²SCAN+rVV10": 1.7, "PBEsol": 1.46, "rev-vdW-DF2": 1.65}}, "agreement_on_the_sign": {"heaped less flat, for the whole cluster (positive if flat is lower)": "all 3 methods agree", "binding per atom, against lone adatoms": "all 4 methods agree"}, "changes_of_form": ["In PBEsol the flat cluster came too near its periodic image."], "reacted_over_the_lowest_intact_in_r²SCAN+rVV10_eV": -0.08, "structures_in_r²SCAN+rVV10": {"surface_cell_ang": [[10.87, 0.0], [0.0, 10.87]], "flat": {"shape": "three-dimensional", "raised_atoms": 0, "distances_between_neighbours_ang": [2.91, 2.95, 2.99, 3.0, 3.02, 3.07, 3.14, 3.54, 3.55], "each_atom's_nearest_in_the_slab_ang": ["H 2.71, H 2.92", "H 2.37", "H 2.41", "H 2.19", "H 2.33", "H 2.26"], "heights_over_the_clean_slab's_highest_atom_but_H_ang": [2.71, 3.37, 2.98, 3.48, 2.12, 3.28], "largest_move_of_a_slab_atom_but_H_ang": 0.09, "bader_charge_e": 0.52, "atoms'_Hirshfeld_moments_muB": [0.0, 0.0, 0.0, 0.0, 0.0, 0.0], "moment_of_the_cell_muB": 0.0, "highest_filled_and_lowest_empty_level_on_the_mesh_from_the_vacuum_eV": [-3.95, -3.56], "binding_within_the_cluster_lifted_off_and_frozen_eV": 8.6, "binding_of_that_frozen_cluster_to_the_slab_eV": 1.31, "distance_to_its_periodic_image_ang": 4.7, "atoms_from_its_middle_ang": ["In 0.38 -0.84 -0.28", "In -0.79 1.93 0.38", "In 2.11 2.26 -0.01", "In 3.17 -0.53 0.49", "In -1.85 -2.75 -0.87", "In -3.03 -0.07 0.29"], "nearest_slab_atoms_ang": ["H 3.60 -1.00 -1.61", "H -1.95 -0.55 -1.64", "H 0.41 1.74 -1.65", "H 0.90 -3.86 -1.54", "H 3.31 4.65 -1.61", "H -4.71 1.76 -1.63", "H -4.96 -3.50 -1.57", "Si -2.58 -0.33 -3.05", "H -1.95 4.38 -1.58"]}, "heaped": {"shape": "three-dimensional", "raised_atoms": 2, "distances_between_neighbours_ang": [2.89, 2.89, 2.91, 2.91, 2.91, 2.91, 3.0, 3.59, 3.59, 3.6, 3.6, 3.9], "each_atom's_nearest_in_the_slab_ang": ["H 4.10", "H 2.75, H 2.76", "H 2.51", "H 4.10", "H 2.75, H 2.76", "H 2.53"], "heights_over_the_clean_slab's_highest_atom_but_H_ang": [4.34, 1.49, 3.96, 4.34, 1.49, 3.98], "largest_move_of_a_slab_atom_but_H_ang": 0.07, "bader_charge_e": 0.38, "atoms'_Hirshfeld_moments_muB": [0.0, 0.0, 0.0, 0.0, 0.0, 0.0], "moment_of_the_cell_muB": 0.0, "highest_filled_and_lowest_empty_level_on_the_mesh_from_the_vacuum_eV": [-4.55, -3.8], "binding_within_the_cluster_lifted_off_and_frozen_eV": 9.4, "binding_of_that_frozen_cluster_to_the_slab_eV": 1.39, "distance_to_its_periodic_image_ang": 8.0, "atoms_from_its_middle_ang": ["In -1.38 -1.37 1.07", "In -1.05 -1.07 -1.78", "In -1.50 1.51 0.70", "In 1.38 1.38 1.07", "In 1.07 1.05 -1.78", "In 1.50 -1.50 0.71"], "nearest_slab_atoms_ang": ["H -1.62 1.62 -1.81", "H 1.65 -1.65 -1.81", "H -4.24 -1.25 -1.86", "H 1.25 4.24 -1.86", "H -1.22 -4.26 -1.86", "H 4.26 1.22 -1.86", "Si -0.06 2.78 -4.46", "Si -2.78 0.06 -4.46", "Si 0.09 -2.80 -4.46", "Si 2.80 -0.09 -4.46"]}, "reacted": {"shape": "three-dimensional", "distances_between_neighbours_ang": [2.94, 2.96, 2.97, 3.01, 3.02, 3.02, 3.12, 3.14, 3.21, 3.26, 3.26, 3.37], "each_atom's_nearest_in_the_slab_ang": ["H 2.97", "H 2.11", "H 4.06", "H 2.13", "H 2.14", "H 2.92, Si 3.01, H 3.33"], "heights_over_the_clean_slab's_highest_atom_but_H_ang": [4.04, 1.85, 4.72, 2.96, 4.8, 1.86], "slab_bonds_parted": {"H–Si": 1}, "largest_move_of_a_slab_atom_but_H_ang": 0.13, "bader_charge_e": 0.94, "atoms'_Hirshfeld_moments_muB": [0.0, 0.0, 0.0, 0.0, 0.0, 0.0], "moment_of_the_cell_muB": 0.0, "highest_filled_and_lowest_empty_level_on_the_mesh_from_the_vacuum_eV": [-4.49, -3.62], "distance_to_its_periodic_image_ang": 7.8, "atoms_from_its_middle_ang": ["In -1.74 1.19 0.67", "In -1.41 -0.78 -1.52", "In 1.39 1.02 1.35", "In 1.73 -1.31 -0.41", "In -0.65 -1.53 1.43", "In 0.68 1.41 -1.51"], "nearest_slab_atoms_ang": ["H -0.20 -2.20 -0.55", "H -2.11 -3.44 -2.01", "H 3.17 -3.21 -2.02", "H 3.48 2.10 -1.99", "Si 1.01 -1.03 -3.24", "H -2.47 2.41 -1.94", "Si -0.72 -1.98 -4.58", "Si 1.95 0.72 -4.56"]}}, "states_in_HSE06+D3(BJ)": {"flat": {"moment_of_the_cell_muB": 0.0, "highest_filled_and_lowest_empty_level_on_the_mesh_from_the_vacuum_eV": [-3.93, -3.36]}, "heaped": {"moment_of_the_cell_muB": 0.0, "highest_filled_and_lowest_empty_level_on_the_mesh_from_the_vacuum_eV": [-4.55, -3.58]}, "clean slab": {"band_edges_from_the_vacuum_on_a_2x2_mesh_through_Gamma_eV": [-5.43, -3.59]}, "D3's_part_of_heaped_less_flat_which_can_jump_with_coordination_eV": 0.25}, "lone_adatom": {"binding_against_the_free_atom_eV": {"r²SCAN+rVV10": 1.1, "PBEsol": 1.45, "rev-vdW-DF2": 1.1, "HSE06+D3(BJ)": 1.33}, "in_r²SCAN+rVV10": {"each_atom's_nearest_in_the_slab_ang": ["H 2.89, H 2.89, H 2.89, H 2.90, Si 3.17, Si 3.18"], "heights_over_the_clean_slab's_highest_atom_but_H_ang": [1.3], "largest_move_of_a_slab_atom_but_H_ang": 0.06, "bader_charge_e": 0.46, "atoms'_Hirshfeld_moments_muB": [0.3], "moment_of_the_cell_muB": 1.0, "highest_filled_and_lowest_empty_level_on_the_mesh_from_the_vacuum_eV": [-3.53, -3.39]}}, "free_atom's_unpaired_electrons": {"r²SCAN+rVV10": 1.0, "PBEsol": 1.0, "rev-vdW-DF2": 1.0, "HSE06+D3(BJ)": 1.0}, "clean_slab_in_r²SCAN+rVV10": {"band_edges_from_the_vacuum_on_a_2x2_mesh_through_Gamma_eV": [-5.19, -3.77]}, "other_runs": "Those of the lone adatom, the clean slab and the other references are in this pair's record of two atoms, and each smaller cluster's in its own.", "notes_on_the_results": {"doubts": ["With 5 and 6 In a learned potential gave a lower structure that came too near its periodic image, such as an endless chain, so a larger cell may hold a lower and longer shape.", "With 2, 3, 4, 5 and 6 In a reacted structure lies lower in r²SCAN+rVV10, so the intact ones that the energies use are only metastable.", "The program questioned the state or energy of the lone adatom in HSE06+D3(BJ) (dispersion_reference_change) and the flat cluster in HSE06+D3(BJ) (dispersion_reference_change)."]}, "run_times": ["relaxations with a learned potential, and not DFT, 5 runs (86 atoms): 1 to 20 s each on one shared H100.", "search for a cluster's structures on the learned potential PET-MAD-S v1.6.0 (86 atoms): 343 s on 8 vCPUs (Intel Xeon).", "search for a cluster's structures on the learned potential PET-OMat-S v1.0.0 (86 atoms): 387 s on 8 vCPUs (AMD EPYC).", "r²SCAN+rVV10 points of a first look at a cluster, in the DFT code, 11 runs (86 atoms): 53 to 300 s each on 8 vCPUs (AMD EPYC, AMD EPYC 9755, Intel Xeon).", "r²SCAN+rVV10 points of a first look at a cluster (first steps chosen on PET-OMat-S v1.0.0, corrected to them), in the DFT code, 5 runs (86 atoms): 70 to 204 s each on 8 vCPUs (AMD EPYC, AMD EPYC 9755).", "r²SCAN+rVV10 points of a first look at a cluster (first steps chosen on PET-MAD-S v1.6.0, corrected to them), in the DFT code, 6 runs (86 atoms): 99 to 243 s each on 8 vCPUs (AMD EPYC, AMD EPYC 9755).", "r²SCAN+rVV10 points that relax a cluster, in the DFT code, 4 runs (86 atoms): 16 to 75 s each on 8 vCPUs (AMD EPYC, Intel Xeon).", "r²SCAN+rVV10 points that relax a cluster (first steps chosen on PET-MAD-S v1.6.0, corrected to them), in the DFT code (86 atoms): 211 s on 8 vCPUs (Intel Xeon).", "r²SCAN+rVV10 points that relax a cluster (first steps chosen on PET-OMat-S v1.0.0, corrected to them), in the DFT code, 2 runs (86 atoms): 49 to 105 s each on 8 vCPUs (AMD EPYC, Intel Xeon).", "r²SCAN+rVV10 points that relax a cluster, with the search for lower states, in the DFT code, 5 runs (86 atoms): 206 to 575 s each on 16 vCPUs (AMD EPYC, Intel Xeon).", "r²SCAN+rVV10 points that relax a cluster, with the search for lower states (first steps chosen on PET-OMat-S v1.0.0, corrected to them), in the DFT code (86 atoms): 186 s on 16 vCPUs (Intel Xeon).", "PBEsol points that relax a cluster, with the search for lower states, in the DFT code, 2 runs (86 atoms): 103 to 207 s each on 16 vCPUs (AMD EPYC, Intel Xeon).", "rev-vdW-DF2 points that relax a cluster, with the search for lower states, in the DFT code, 2 runs (86 atoms): 105 to 131 s each on 16 vCPUs (AMD EPYC, Intel Xeon).", "HSE06+D3(BJ) single point of a cluster on its slab, with the search for lower states, in the DFT code, 2 runs (86 atoms): 31 to 32 s each on one H100.", "r²SCAN+rVV10 single points of a cluster lifted off its slab, with the search for lower states, in the DFT code, 2 runs (6 atoms): 174 to 210 s each on 8 vCPUs (AMD EPYC)."]}